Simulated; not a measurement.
{"series": "Paramagnetic pairs with Zn on a site of In in bixbyite In₂O₃, at the charge 0", "what_changes": "its partner (a small v is a vacancy)", "about": "These values are gathered from the members' own records, and the series may have further members that aren't given here. A pair of members is compared in the methods that have both. The methods disagree on it if two put it in opposite orders, each by more than any stated margin, and it's otherwise too close to tell if one is within that margin. Signs are counted likewise. A percentage is null where the mean size is within the margin. Agreement between methods doesn't show that they're right.", "quantities": [{"quantity": "the principal hyperfine coupling of ¹¹⁵In, for the shell and along the axis where it's largest in HSE06, in MHz", "methods_and_checks": ["These are calculated by DFT in VASP, in HSE06, a dielectric-dependent PBE0, r²SCAN and PBEsol, all at HSE06's static structure, with no spin–orbit coupling. Even in the hybrids, a small isotropic part can be off by tens of per cent or more for that reason, as each record's tests on radicals show. Each cell has one k-point. For the same spin density a coupling goes as 1/S. Against measured couplings, HSE06's median error in size was 7% for nuclei other than transition-metal guests' own, which passed our check, and 39% for those, which missed it: d³ and d⁵ ions were too small, and the d⁷ and d⁸ ions of Co, Ni and Cu too large."], "members": [{"member": "Al_In, S = 1/2", "note": "on site 1 of In's 2 kinds (6 O at a mean 2.18 Å in the crystal) and site 2 of In's 2 kinds (6 O at a mean 2.19 Å in the crystal); perhaps not the lowest state", "HSE06": -101.0, "DD-PBE0": -100.0, "r²SCAN": -105.0, "PBEsol": -97.1}, {"member": "Ga_In, S = 1/2", "note": "on site 1 of In's 2 kinds (6 O at a mean 2.18 Å in the crystal) and site 2 of In's 2 kinds (6 O at a mean 2.19 Å in the crystal); perhaps not the lowest state", "HSE06": -110.0, "DD-PBE0": -109.0, "r²SCAN": -113.0, "PBEsol": -105.0}], "agreement": {"margin": 1.0, "all methods": {"on_each_member's_sign": {"agree": 2, "disagree": 0}, "on_each_pair's_order": {"agree": 1, "disagree": 0}}, "DD-PBE0 against HSE06": {"on_each_member's_sign": {"agree": 2, "disagree": 0}, "on_each_pair's_order": {"agree": 1, "disagree": 0}, "mean_difference": 1.0, "mean_absolute_difference_as_percent_of_the_mean_size": 0.9, "mean_absolute_difference_in_changes_between_members_as_percent_of_their_mean_size": 0.0}, "r²SCAN against HSE06": {"on_each_member's_sign": {"agree": 2, "disagree": 0}, "on_each_pair's_order": {"agree": 1, "disagree": 0}, "mean_difference": -3.5, "mean_absolute_difference_as_percent_of_the_mean_size": 3.3, "mean_absolute_difference_in_changes_between_members_as_percent_of_their_mean_size": 11.1}, "PBEsol against HSE06": {"on_each_member's_sign": {"agree": 2, "disagree": 0}, "on_each_pair's_order": {"agree": 1, "disagree": 0}, "mean_difference": 4.45, "mean_absolute_difference_as_percent_of_the_mean_size": 4.2, "mean_absolute_difference_in_changes_between_members_as_percent_of_their_mean_size": 12.2}}}, {"quantity": "the principal hyperfine coupling of ¹⁷O, for the shell and along the axis where it's largest in HSE06, in MHz", "methods_and_checks": ["These are calculated by DFT in VASP, in HSE06, a dielectric-dependent PBE0, r²SCAN and PBEsol, all at HSE06's static structure, with no spin–orbit coupling. Even in the hybrids, a small isotropic part can be off by tens of per cent or more for that reason, as each record's tests on radicals show. Each cell has one k-point. For the same spin density a coupling goes as 1/S. Against measured couplings, HSE06's median error in size was 7% for nuclei other than transition-metal guests' own, which passed our check, and 39% for those, which missed it: d³ and d⁵ ions were too small, and the d⁷ and d⁸ ions of Co, Ni and Cu too large."], "members": [{"member": "Al_In, S = 1/2", "note": "on site 1 of In's 2 kinds (6 O at a mean 2.18 Å in the crystal) and site 2 of In's 2 kinds (6 O at a mean 2.19 Å in the crystal); perhaps not the lowest state", "HSE06": -291.0, "DD-PBE0": -287.0, "r²SCAN": -302.0, "PBEsol": -192.0}, {"member": "Ga_In, S = 1/2", "note": "on site 1 of In's 2 kinds (6 O at a mean 2.18 Å in the crystal) and site 2 of In's 2 kinds (6 O at a mean 2.19 Å in the crystal); perhaps not the lowest state", "HSE06": -299.0, "DD-PBE0": -295.0, "r²SCAN": -313.0, "PBEsol": -196.0}], "agreement": {"margin": 1.0, "all methods": {"on_each_member's_sign": {"agree": 2, "disagree": 0}, "on_each_pair's_order": {"agree": 1, "disagree": 0}}, "DD-PBE0 against HSE06": {"on_each_member's_sign": {"agree": 2, "disagree": 0}, "on_each_pair's_order": {"agree": 1, "disagree": 0}, "mean_difference": 4.0, "mean_absolute_difference_as_percent_of_the_mean_size": 1.4, "mean_absolute_difference_in_changes_between_members_as_percent_of_their_mean_size": 0.0}, "r²SCAN against HSE06": {"on_each_member's_sign": {"agree": 2, "disagree": 0}, "on_each_pair's_order": {"agree": 1, "disagree": 0}, "mean_difference": -12.5, "mean_absolute_difference_as_percent_of_the_mean_size": 4.2, "mean_absolute_difference_in_changes_between_members_as_percent_of_their_mean_size": 37.5}, "PBEsol against HSE06": {"on_each_member's_sign": {"agree": 2, "disagree": 0}, "on_each_pair's_order": {"agree": 1, "disagree": 0}, "mean_difference": 101.0, "mean_absolute_difference_as_percent_of_the_mean_size": 34.2, "mean_absolute_difference_in_changes_between_members_as_percent_of_their_mean_size": 50.0}}}]}